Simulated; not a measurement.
{"material": "P6₃/mmc Na₃P(0001) on R-3m TlBiS₂(0001)", "family": "junctions of semiconductors and insulators", "design": {"substrate": "TlBiS2", "film": "Na3P", "fit": 1}, "method": "One abrupt interface between two stoichiometric slabs in vacuum, at 0 K, with the film strained to the substrate. Indices are on the axes of each space group's standard setting. Each crystal was relaxed beforehand in r²SCAN+rVV10 in VASP. The learned potential PET-MAD ranked its faces and endings, and with D3 chose the arrangement, and but for magnetic metals and some other magnets set the film's thinning and inner displacements and each slab's far face, which DFT holds as they are. r²SCAN+rVV10 in our DFT code (PAW, 480 eV, dipole correction) relaxed up to 6 Å on each side of the interface, and the same atoms of each slab alone, for up to three pairs of endings. The values are those of the pair with the highest work of separation less the cost of its two cuts, which is the potential's less what the bare slabs gain in DFT. Band edges are those of the unstrained bulk crystals in HSE06, plus any spin–orbit shift, lined up by the atoms' potentials in each slab's middle, and followed to the interface along any field there. The spin–orbit shifts of TlBiS₂ are HSE06's own, on that build. They're how far the whole zone's edges move, against the mean potential, when the coupling is turned on.", "check_against_measurements": {"summary": "The valence offsets were compared with published measurements on 103 pairs, whatever face was measured, and the conduction offsets on 40, many of them derived from measured gaps. They were 0.91 and 0.93 eV off (root mean square). Half of the valence offsets were within 0.38 eV, but 19 missed by over 1 eV, and the worst by 3.9 eV. Sorted afterwards, those with a face that is said to be made neutral by a partly filled plane, or with a warning of a field, did no better than predicting no change, and those with a gap of over 6 eV were about 1.2 eV off. The work and the dipole are unchecked. About a fifth of the library was added after this comparison: most of its magnets, ordered alloys and semimetals, every crystal of over 24 atoms, and those with Pr, Nd or a noble gas.", "properties": {"valence offset": {"bar": "missed, with a mean error in a change of 0.92 eV, against a bar of 0.35 and 1.76 for predicting no change", "least_change_taken_as_resolved": "0.95 eV"}, "conduction offset": {"bar": "missed, with a mean error in a change of 0.70 eV, against a bar of 0.35 and 1.42 for predicting no change", "least_change_taken_as_resolved": "0.95 eV"}}}, "known_limit": "Our DFT code often warns that a k-mesh, which is shifted off Γ, lacks the crystal's symmetry. For 107 bulk crystals with that warning, the HSE06 gaps were within 0.1 eV of VASP's. Its effect on the slabs is untested.", "warnings": ["Nothing tests how far the two crystals would react in time, or whether this interface could be grown. Other faces, endings or oxygen contents can give very different values."], "caution": "Some of these results are doubtful; see the notes after them.", "substrate": {"formula": "TlBiS2", "space_group": "R-3m", "lattice_lengths_A": [4.101, 4.101, 22.053], "face": "(0001)", "cells_in_the_ending": 2, "outer_planes_before_relaxing": "Tl, S₂ at 2.1 Å", "on_the_relaxed_bare_face": "each element's outermost atom lies at a depth of 0.0 Å for Tl, 1.8 Å for S and 3.3 Å for Bi", "hse06_gap_eV": 0.23, "r2scan_rvv10_gap_without_spin_orbit_coupling_eV": 0.58, "spin_orbit_coupling_included": true, "bare_ionisation_energy_eV": 4.29, "bare_electron_affinity_eV": 4.06}, "film": {"formula": "Na3P", "space_group": "P6_3/mmc", "lattice_lengths_A": [4.899, 4.899, 8.735], "face": "(0001)", "cells_in_the_ending": 1, "outer_planes_before_relaxing": "Na, NaP at 1.5 Å, Na at 2.9 Å", "on_the_relaxed_bare_face": "each element's outermost atom lies at a depth of 0.0 Å for Na and 1.4 Å for P", "note": "The lattice lengths are the unstrained crystal's, and the bare levels the strained film's.", "hse06_gap_eV": 1.16, "r2scan_rvv10_gap_without_spin_orbit_coupling_eV": 1.0, "spin_orbit_coupling_included": false, "bare_ionisation_energy_eV": 2.8, "bare_electron_affinity_eV": 1.64}, "fit": "3 cells of Na₃P(0001) on 4 of TlBiS₂(0001), with [01-10] along [1-210], in 58.2 Å² and 120 atoms; the film is strained by −3.4% and −3.4% in the plane and +0.6% along its normal", "values": {"valence_offset_eV": 0.27, "conduction_offset_eV": 1.19, "work_of_separation_J_per_m2": 0.76, "shortest_distance_across_A": 2.68, "interface_dipole_eV": -1.22, "alignment": "a broken gap (type III), with the lower conduction edge in TlBiS₂ and the higher valence edge in Na₃P"}, "standard_errors": {}, "definitions": {"valence_offset_eV": "The film's valence edge less the substrate's.", "conduction_offset_eV": "The film's conduction edge less the substrate's.", "work_of_separation_J_per_m2": "The energy to part the interface into two relaxed slabs, with the film still strained.", "shortest_distance_across_A": "The shortest distance between an atom of the substrate and one of the film.", "interface_dipole_eV": "How far joining raises the film's levels against the substrate's, from where a common vacuum level puts them."}, "search": ["the learned potential PET-MAD, with D3's dispersion, relaxed 32 placings, and has a work of separation of 0.79 J/m² for this one", "TlBiS₂(0001) is made neutral by a partly filled outer plane, and ends, before relaxing and in 2 cells of its face, in Tl, S₂ at 2.1 Å", "Na₃P ends, before relaxing and in one cell of its face, in Na, NaP at 1.5 Å, Na at 2.9 Å"], "other_endings": [], "bonding": "shortest distance across 2.68 Å (Na–S, the film's atom first); contacts within 1.17 times their covalent radii and 0.7 Å of both atoms' shortest: Na–S 13.7 per nm² at 2.68–3.15 Å, P–Tl 3.4 per nm² at 2.71–2.87 Å, Na–Tl 15.5 per nm² at 2.92–3.42 Å, Na–Bi 1.7 per nm² at 3.34 Å", "structure": {"cell_A": [[-8.201, 0.0, 0.0], [4.101, -7.102, 0.0], [0.0, 0.0, 61.44]], "symbols": "Tl S S Bi Bi S S Tl Tl S S Bi Bi S S Tl Tl S S Bi Bi S S Tl Tl S S Bi Bi S S Tl Tl S S Bi Bi S S Tl Tl S S Bi Bi S S Tl Na Na P Na Na Na P Na Na Na P Na Na Na P Na Na Na P Na Na Na P Na Na Na P Na Na Na P Na Na Na P Na Na Na P Na Na Na P Na Na Na P Na Na Na P Na Na Na P Na Na Na P Na Na Na P Na Na Na P Na Na Na P Na", "substrate_atoms": 48, "positions_from_the_learned_potential_A": [[-2.1, -3.58, 6.92], [-4.05, -4.7, 8.81], [-2.12, -1.22, 8.76], [-0.01, -2.37, 10.35], [-4.12, -2.37, 10.35], [-1.99, -3.51, 11.94], [1.98, -3.59, 11.9], [-2.05, -1.18, 14.03], [-4.1, -4.73, 14.03], [-4.1, -2.37, 16.14], [-0.0, -2.37, 16.14], [-6.15, -3.55, 17.71], [-2.05, -3.55, 17.71], [-2.05, -1.18, 19.28], [-4.1, -4.73, 19.28], [-0.0, -2.37, 21.39], [-4.1, -2.37, 21.39], [-1.99, -3.53, 23.55], [-0.05, -0.06, 23.55], [-4.15, -4.73, 25.15], [-2.0, -1.15, 24.96], [-0.05, -2.27, 26.68], [-4.32, -2.57, 26.92], [-1.24, -3.36, 29.73], [-4.15, -0.03, 6.92], [-6.1, -1.15, 8.81], [-0.07, -4.77, 8.76], [2.04, -5.92, 10.35], [-2.07, -5.92, 10.35], [0.07, -7.06, 11.94], [-0.07, -0.03, 11.9], [-0.0, -4.73, 14.03], [-6.15, -1.18, 14.03], [-2.05, -5.92, 16.14], [2.05, -5.92, 16.14], [-8.2, -0.0, 17.71], [-4.1, -0.0, 17.71], [0.0, -4.73, 19.28], [-6.15, -1.18, 19.28], [2.05, -5.92, 21.39], [-2.05, -5.92, 21.39], [0.01, -7.06, 23.55], [2.03, -3.57, 23.55], [-6.18, -1.24, 25.27], [-0.04, -4.73, 25.11], [2.19, -5.93, 26.77], [-2.07, -5.94, 26.61], [-0.51, -6.25, 29.37], [1.42, -4.02, 54.52], [-1.32, -4.02, 52.98], [0.05, -1.65, 53.06], [1.42, -4.02, 51.58], [0.05, -1.65, 50.16], [-1.32, -4.02, 48.7], [1.41, -4.02, 48.7], [0.04, -1.65, 47.23], [1.41, -4.02, 45.77], [-1.32, -4.02, 44.31], [0.05, -1.65, 44.31], [1.41, -4.02, 42.84], [0.04, -1.65, 41.38], [-1.32, -4.02, 39.91], [1.41, -4.02, 39.91], [0.04, -1.65, 38.44], [1.41, -4.02, 36.98], [-1.32, -4.02, 35.52], [0.05, -1.65, 35.52], [1.48, -3.99, 34.08], [0.15, -1.5, 32.28], [-1.37, -4.1, 32.53], [1.2, -4.03, 31.23], [1.58, -3.72, 28.28], [-2.68, -6.38, 54.52], [2.78, -6.39, 52.98], [-4.05, -4.02, 53.06], [-2.69, -6.39, 51.58], [-4.05, -4.02, 50.16], [2.78, -6.39, 48.7], [-2.69, -6.38, 48.7], [-4.06, -4.02, 47.23], [-2.69, -6.39, 45.77], [2.78, -6.39, 44.31], [-4.05, -4.02, 44.31], [-2.69, -6.39, 42.84], [-4.06, -4.02, 41.38], [2.78, -6.39, 39.91], [-2.69, -6.38, 39.91], [-4.06, -4.02, 38.44], [-2.69, -6.39, 36.98], [2.78, -6.39, 35.52], [-4.05, -4.02, 35.52], [-2.77, -6.46, 34.08], [-4.25, -3.98, 32.27], [2.69, -6.38, 30.78], [-2.65, -6.25, 31.22], [-3.64, -5.09, 28.61], [-2.68, -1.65, 54.52], [-5.42, -1.65, 52.98], [0.05, -6.39, 53.06], [-2.69, -1.65, 51.58], [0.05, -6.39, 50.16], [-5.42, -1.65, 48.7], [-2.69, -1.65, 48.7], [0.04, -6.39, 47.23], [-2.69, -1.65, 45.77], [-5.42, -1.65, 44.31], [0.05, -6.39, 44.31], [-2.69, -1.65, 42.84], [0.04, -6.39, 41.38], [-5.42, -1.65, 39.91], [-2.69, -1.65, 39.91], [0.04, -6.39, 38.44], [-2.69, -1.65, 36.98], [-5.42, -1.65, 35.52], [0.05, -6.39, 35.52], [-2.68, -1.62, 34.14], [0.08, -6.59, 32.51], [-5.47, -1.74, 30.55], [-2.65, -1.71, 31.34], [-2.45, -1.09, 28.27]], "relaxed_positions_A": [[-2.1, -3.58, 6.92], [-4.05, -4.7, 8.81], [-2.12, -1.22, 8.76], [-0.01, -2.37, 10.35], [-4.12, -2.37, 10.35], [-1.99, -3.51, 11.94], [1.98, -3.59, 11.9], [-2.05, -1.18, 14.03], [-4.1, -4.73, 14.03], [-4.1, -2.37, 16.14], [0.0, -2.37, 16.14], [-6.15, -3.55, 17.71], [-2.05, -3.55, 17.71], [-2.05, -1.18, 19.28], [-4.1, -4.73, 19.28], [0.0, -2.37, 21.39], [-4.1, -2.37, 21.39], [-2.0, -3.55, 23.51], [-0.05, -0.08, 23.52], [-4.15, -4.74, 25.11], [-2.01, -1.17, 24.92], [-0.05, -2.3, 26.63], [-4.32, -2.58, 26.86], [-1.25, -3.34, 29.75], [-4.15, -0.03, 6.92], [-6.1, -1.15, 8.81], [-0.07, -4.77, 8.76], [2.04, -5.92, 10.35], [-2.07, -5.92, 10.35], [0.07, -7.06, 11.94], [-0.07, -0.03, 11.9], [0.0, -4.73, 14.03], [-6.15, -1.18, 14.03], [-2.05, -5.92, 16.14], [2.05, -5.92, 16.14], [-8.2, 0.0, 17.71], [-4.1, 0.0, 17.71], [0.0, -4.73, 19.28], [-6.15, -1.18, 19.28], [2.05, -5.92, 21.39], [-2.05, -5.92, 21.39], [0.01, -7.08, 23.49], [2.05, -3.58, 23.5], [-6.18, -1.25, 25.2], [-0.03, -4.75, 25.08], [2.17, -5.93, 26.72], [-2.04, -5.96, 26.56], [-0.4, -6.19, 29.42], [1.42, -4.0, 54.62], [-1.32, -4.0, 53.08], [0.05, -1.64, 53.16], [1.42, -4.0, 51.68], [0.05, -1.64, 50.25], [-1.32, -4.0, 48.79], [1.41, -4.0, 48.8], [0.04, -1.64, 47.33], [1.41, -4.0, 45.87], [-1.32, -4.0, 44.4], [0.05, -1.64, 44.4], [1.41, -4.0, 42.93], [0.04, -1.64, 41.47], [-1.32, -4.0, 40.01], [1.41, -4.0, 40.01], [0.04, -1.64, 38.54], [1.41, -4.0, 37.08], [-1.32, -4.0, 35.61], [0.05, -1.64, 35.61], [1.49, -3.99, 34.14], [0.17, -1.48, 32.33], [-1.35, -4.05, 32.58], [1.21, -4.02, 31.25], [1.58, -3.72, 28.27], [-2.68, -6.37, 54.62], [2.78, -6.37, 53.08], [-4.05, -4.0, 53.16], [-2.69, -6.37, 51.68], [-4.05, -4.0, 50.25], [2.78, -6.37, 48.79], [-2.69, -6.37, 48.8], [-4.06, -4.0, 47.33], [-2.69, -6.37, 45.87], [2.78, -6.37, 44.4], [-4.05, -4.0, 44.4], [-2.69, -6.37, 42.93], [-4.06, -4.0, 41.47], [2.78, -6.37, 40.01], [-2.69, -6.37, 40.01], [-4.06, -4.0, 38.54], [-2.69, -6.37, 37.08], [2.78, -6.37, 35.61], [-4.05, -4.0, 35.61], [-2.78, -6.42, 34.15], [-4.25, -3.95, 32.29], [2.73, -6.37, 30.81], [-2.62, -6.21, 31.24], [-3.57, -5.1, 28.59], [-2.68, -1.63, 54.62], [-5.42, -1.64, 53.08], [0.05, -6.37, 53.16], [-2.69, -1.64, 51.68], [0.05, -6.37, 50.25], [-5.42, -1.64, 48.79], [-2.69, -1.63, 48.8], [0.04, -6.37, 47.33], [-2.69, -1.64, 45.87], [-5.42, -1.64, 44.4], [0.05, -6.37, 44.4], [-2.69, -1.63, 42.93], [0.04, -6.37, 41.47], [-5.42, -1.64, 40.01], [-2.69, -1.63, 40.01], [0.04, -6.37, 38.54], [-2.69, -1.64, 37.08], [-5.42, -1.64, 35.61], [0.05, -6.37, 35.61], [-2.67, -1.61, 34.21], [0.09, -6.57, 32.57], [-5.47, -1.71, 30.54], [-2.65, -1.68, 31.37], [-2.48, -1.11, 28.23]], "largest_force_eV_per_A": 0.02}, "notes_on_the_results": {"warnings": ["TlBiS₂'s bare levels, and so the dipole, are those of its partly filled plane, and may be far from a real surface's. So may the line-up, where the crystals hardly bond.", "Spin–orbit coupling may close or invert TlBiS₂'s gap, so its edges may be out by a few tenths of an eV.", "The gap is broken only by edges that were corrected afterwards, with no charge allowed to follow.", "The joined cell has rearranged, moving an atom of Tl in TlBiS₂ by 1.3 Å and an atom of Na in Na₃P by 3.0 Å, and another search could end elsewhere.", "The crystals have begun to react or mix, and the values include that. These atoms have lost at least half of their shortest bonds to their own crystal, and are bonded to the other: 1 Tl of TlBiS₂ (from S to P) and 3 Na of Na₃P (from P to S).", "The comparison with measurements had no search of the whole zone, and took every spin–orbit shift from r²SCAN, so it doesn't test how the edges of TlBiS₂ are found here."]}, "run_times": ["structure search with the learned potential PET-MAD and D3 (120 atoms): 411 s on 16 vCPUs (AMD EPYC).", "r²SCAN+rVV10 potentials and edges of a bulk crystal in our DFT code, 2 runs (4 to 8 atoms): 7 to 24 s each on 16 vCPUs (Intel Xeon).", "HSE06 band edges of a bulk crystal in our DFT code, 2 runs (4 to 8 atoms): 6 to 9 s each on 16 vCPUs (AMD EPYC, Intel Xeon).", "r²SCAN+rVV10 relaxation of a slab in our DFT code, 3 runs (48 to 120 atoms): 32 to 288 s each on 16 vCPUs (AMD EPYC, Intel Xeon).", "r²SCAN+rVV10 single point of a slab in our DFT code, 3 runs (48 to 120 atoms): 52 to 193 s each on 16 vCPUs (Intel Xeon).", "HSE06 band edges of TlBiS₂, at listed points and over the zone, in our DFT code (4 atoms): 13 s on 16 vCPUs (AMD EPYC).", "HSE06 band edges of TlBiS₂ over the zone, without and with spin–orbit coupling, each started from r²SCAN, in our DFT code (4 atoms): 46 s on 16 vCPUs (Intel Xeon).", "HSE06 band edges of Na₃P, at listed points and over the zone, in our DFT code (8 atoms): 9 s on 16 vCPUs (AMD EPYC)."]}